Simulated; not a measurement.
{"series": "Adsorption of the C2 hydrocarbons on fluorinated α-Al₂O₃(0001), with 15.3 bridging F per nm²", "what_changes": "the order of the C–C bond", "about": "These values are gathered from the members' own records, and the series may have further members that aren't given here. A pair of members is compared in the methods that have both. The methods disagree on it if two put it in opposite orders, each by more than any stated margin, and it's otherwise too close to tell if one is within that margin. Signs are counted likewise. A percentage is null where the mean size is within the margin. Agreement between methods doesn't show that they're right.", "quantities": [{"quantity": "adsorption energy, in eV", "methods_and_checks": ["Plane-wave PAW DFT, with one adsorbate in a periodic slab's cell. A learned potential proposed the poses, r²SCAN+rVV10 relaxed the best, and the other functionals took its lowest structure, which they relaxed again on metals and left as it was elsewhere, so another form may be lower in them. Each value is for the lowest structure found in which the adsorbate stays whole, counted from the clean slab and the free adsorbate, and is negative for binding. A member that reacted in every start, or in effect in its lowest structure, is missing. Reactions weren't searched for and no barrier was calculated, so a member with no remark on a lower product may be only metastable too. Members can also differ in their cell, as each one's coverage shows, and unlike surfaces in their slab's thickness and in how fully they're ended."], "members": [{"member": "C2H6", "note": "0.7 per nm²; no bond to the surface; its class is unchecked against measurements", "r²SCAN+rVV10": -0.17, "rev-vdW-DF2": -0.15, "RPBE-D3": -0.19, "HSE06-D3": -0.21, "ωB97M-V": -0.18}, {"member": "C2H4", "note": "0.7 per nm²; no bond to the surface; its class is unchecked against measurements", "r²SCAN+rVV10": -0.18, "rev-vdW-DF2": -0.15, "RPBE-D3": -0.18, "HSE06-D3": -0.21, "ωB97M-V": -0.19}, {"member": "C2H2", "note": "0.7 per nm²; no bond to the surface; its class is unchecked against measurements", "r²SCAN+rVV10": -0.15, "rev-vdW-DF2": -0.13, "RPBE-D3": -0.15, "HSE06-D3": -0.18, "ωB97M-V": -0.16}], "agreement": {"margin": 0.05, "all methods": {"on_each_member's_sign": {"agree": 3, "disagree": 0}, "on_each_pair's_order": {"agree": 0, "disagree": 0, "too_close_to_tell": 3}}, "rev-vdW-DF2 against r²SCAN+rVV10": {"on_each_member's_sign": {"agree": 3, "disagree": 0}, "on_each_pair's_order": {"agree": 0, "disagree": 0, "too_close_to_tell": 3}, "mean_difference": 0.0233, "mean_absolute_difference_as_percent_of_the_mean_size": 14.0, "mean_absolute_difference_in_changes_between_members_as_percent_of_their_mean_size": null}, "RPBE-D3 against r²SCAN+rVV10": {"on_each_member's_sign": {"agree": 3, "disagree": 0}, "on_each_pair's_order": {"agree": 0, "disagree": 0, "too_close_to_tell": 3}, "mean_difference": -0.00667, "mean_absolute_difference_as_percent_of_the_mean_size": 4.0, "mean_absolute_difference_in_changes_between_members_as_percent_of_their_mean_size": null}, "HSE06-D3 against r²SCAN+rVV10": {"on_each_member's_sign": {"agree": 3, "disagree": 0}, "on_each_pair's_order": {"agree": 0, "disagree": 0, "too_close_to_tell": 3}, "mean_difference": -0.0333, "mean_absolute_difference_as_percent_of_the_mean_size": 20.0, "mean_absolute_difference_in_changes_between_members_as_percent_of_their_mean_size": null}, "ωB97M-V against r²SCAN+rVV10": {"on_each_member's_sign": {"agree": 3, "disagree": 0}, "on_each_pair's_order": {"agree": 0, "disagree": 0, "too_close_to_tell": 3}, "mean_difference": -0.01, "mean_absolute_difference_as_percent_of_the_mean_size": 6.0, "mean_absolute_difference_in_changes_between_members_as_percent_of_their_mean_size": null}}}]}